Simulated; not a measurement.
{"series": "Wet etching by water, helped by NH₃, with 3 further water molecules: M(OH)₃–M′H₃", "what_changes": "the elements M and M′", "about": "These values are gathered from the members' own records, and the series may have further members that aren't given here. A pair of members is compared in the methods that have both. The methods disagree on it if two put it in opposite orders, each by more than any stated margin, and it's otherwise too close to tell if one is within that margin. Signs are counted likewise. A percentage is null where the mean size is within the margin. Agreement between methods doesn't show that they're right.", "quantities": [{"quantity": "the free-energy barrier at 25 °C, in kJ/mol, as the largest rise from the separate reactants, their complex or an intermediate", "methods_and_checks": ["Each cluster is a free molecule, whose name gives the bond that breaks after a dash, or as atoms 1 and 2 of its SMILES, and one step's rate isn't a film's etch rate. The functionals' values are def2-TZVPD single points by PySCF 2.15.1, in SMD water unless another continuum is named, on B3LYP-D4's structures, which a learned potential proposed, and with B3LYP-D4's vibrations. Any CCSD(T) is Psi4 1.11's DLPNO, with MP2's correction to the basis limit and ωB97M-V's solvation. The separate reactants are the cluster alone, and the etchant with its waters, each at 1 mol/L but for water, which is pure. Every method's barrier is along the path whose top is the lowest found by ωB97M-V, though it may start from a minimum beside that path, and every method's highest free energy is on that same path, which needn't be the lowest by the other methods. These calculations missed their check against measurements. ωB97M-V's barriers are 13 kJ/mol (17%) off on average for molecules in water, and order 49 of 53 clearly different pairs rightly, but its differences are about as far off as the measured ones are large. Against films' etch rates it's 27 kJ/mol (30%) off for Si, Ge and their compounds, and 44 (54%) too low for metals' oxides. It orders only 24 of 35 clear pairs of films rightly, and wrongly makes nitride faster than silica in dilute HF, and Ge slower than Si in H₂O₂.", "Water's own path also runs in such a bath, so a barrier above water's doesn't mean that this etchant slows the step."], "members": [{"member": "Si(OH)₃–SiH₃", "note": "Associative.", "ωB97M-V": 63.0, "PBE0-D3(BJ)": 60.1, "r²SCAN-D4": 52.1, "LC-ωPBE-D3(BJ)": 66.1, "CCSD(T)": 73.4, "ωB97M-V in C-PCM": 66.8}, {"member": "Si(OH)₃–GeH₃", "note": "Associative.", "ωB97M-V": 58.2, "PBE0-D3(BJ)": 61.7, "LC-ωPBE-D3(BJ)": 62.3, "ωB97M-V in C-PCM": 58.5}, {"member": "Ge(OH)₃–SiH₃", "note": "Associative.", "ωB97M-V": 120.8, "PBE0-D3(BJ)": 114.8, "r²SCAN-D4": 112.9, "LC-ωPBE-D3(BJ)": 129.4, "ωB97M-V in C-PCM": 118.0}, {"member": "Ge(OH)₃–GeH₃", "note": "Associative.", "ωB97M-V": 112.0, "PBE0-D3(BJ)": 102.8, "r²SCAN-D4": 94.1, "LC-ωPBE-D3(BJ)": 116.7, "ωB97M-V in C-PCM": 102.8}]}, {"quantity": "the path's highest free energy above the separate reactants at 25 °C, in kJ/mol", "methods_and_checks": ["Each cluster is a free molecule, whose name gives the bond that breaks after a dash, or as atoms 1 and 2 of its SMILES, and one step's rate isn't a film's etch rate. The functionals' values are def2-TZVPD single points by PySCF 2.15.1, in SMD water unless another continuum is named, on B3LYP-D4's structures, which a learned potential proposed, and with B3LYP-D4's vibrations. Any CCSD(T) is Psi4 1.11's DLPNO, with MP2's correction to the basis limit and ωB97M-V's solvation. The separate reactants are the cluster alone, and the etchant with its waters, each at 1 mol/L but for water, which is pure. Every method's barrier is along the path whose top is the lowest found by ωB97M-V, though it may start from a minimum beside that path, and every method's highest free energy is on that same path, which needn't be the lowest by the other methods. These calculations missed their check against measurements. ωB97M-V's barriers are 13 kJ/mol (17%) off on average for molecules in water, and order 49 of 53 clearly different pairs rightly, but its differences are about as far off as the measured ones are large. Against films' etch rates it's 27 kJ/mol (30%) off for Si, Ge and their compounds, and 44 (54%) too low for metals' oxides. It orders only 24 of 35 clear pairs of films rightly, and wrongly makes nitride faster than silica in dilute HF, and Ge slower than Si in H₂O₂.", "Water's own path also runs in such a bath, so a barrier above water's doesn't mean that this etchant slows the step."], "members": [{"member": "Si(OH)₃–SiH₃", "ωB97M-V": 63.0, "PBE0-D3(BJ)": 60.1, "r²SCAN-D4": 52.1, "LC-ωPBE-D3(BJ)": 66.1, "CCSD(T)": 73.4, "ωB97M-V in C-PCM": 66.8}, {"member": "Si(OH)₃–GeH₃", "ωB97M-V": 58.2, "PBE0-D3(BJ)": 61.7, "LC-ωPBE-D3(BJ)": 62.3, "ωB97M-V in C-PCM": 58.5}, {"member": "Ge(OH)₃–SiH₃", "ωB97M-V": 120.8, "PBE0-D3(BJ)": 114.8, "r²SCAN-D4": 112.9, "LC-ωPBE-D3(BJ)": 129.4, "ωB97M-V in C-PCM": 118.0}, {"member": "Ge(OH)₃–GeH₃", "ωB97M-V": 112.0, "PBE0-D3(BJ)": 102.8, "r²SCAN-D4": 94.1, "LC-ωPBE-D3(BJ)": 116.7, "ωB97M-V in C-PCM": 102.8}]}]}